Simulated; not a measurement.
{"formula": "CaNiAg", "space_group": "Imma", "property": "plasma frequency and Fermi velocity", "method": {"name": "r²SCAN", "program": "The DFT code and BoltzTraP2 26.3.1", "known_error": "In our tests on 28 metals, its plasma frequencies missed the measured ones by 13% in the median and were mostly too high, most of all in the magnets Fe and FeSn, at 1.7 and 2.6 times the measured."}, "notes": ["BoltzTraP2 interpolated the bands from 298 irreducible k-points. The sums over the Fermi surface are at 300 K, without spin–orbit coupling. The plasma frequency is Drude's, unscreened. All electrons are taken to have one mean free path λ, which isn't calculated. Correlations that make electrons heavier are left out."], "structure": {"cell": {"a": 5.571, "b": 5.304, "c": 7.427}, "sites": [["Ca", "4e", 0, 0.25, 0.6356], ["Ni", "4a", 0, 0, 0], ["Ag", "4c", 0.25, 0.25, 0.25]], "relaxed_in": "r²SCAN", "starting_structure": "a guess, made by putting other elements into a known structure and scaling its cell"}, "values": {"plasma_frequency_eV": 3.76, "rms_fermi_velocity_1e5_m_per_s": 4.83, "resistivity_times_mean_free_path_1e-16_ohm_m2": 17.7, "lowest_plasma_frequency_eV": 3.67, "highest_plasma_frequency_eV": 3.82, "resistivity_times_mean_free_path_along_best_axis_1e-16_ohm_m2": 16.9, "resistivity_times_mean_free_path_along_worst_axis_1e-16_ohm_m2": 18.2}, "ground_state": {"method": "r²SCAN", "program": "dft", "energy_above_hull_meV_per_atom": 103, "magnetic_order": "none"}, "notes_on_the_results": {"notes": ["The plasma frequency is 3.82 eV along a, 3.79 along c and 3.67 along b, with a root mean square of 3.76. On their own k-mesh, these sums have 0.42 states per eV and atom at the Fermi level.", "The resistivity times λ is 16.9 × 10⁻¹⁶ Ω m² along a, 18.1 along c and 18.2 along b, with a harmonic mean of 17.7."]}, "run_times": {"this_property": ["r²SCAN single point with band energies (6 atoms, 432 k-points, bands at 125 k-points): 16 s on 4 vCPUs (AMD EPYC).", "r²SCAN single point with band energies, 2 runs (6 atoms, 432 k-points): 9 s (bands at 298 k-points) and 11 s (bands at 320 k-points) on 16 vCPUs (AMD EPYC).", "BoltzTraP2, band interpolation and Boltzmann transport, 2 runs (6 atoms): 6 s (6 bands, 125 irreducible k-points) and 7 s (7 bands, 298 irreducible k-points) on 4 vCPUs (AMD EPYC).", "Together these used 7.3 vCPU-minutes."]}}